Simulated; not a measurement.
{"material": "Pa-3 PdAs₂(111) on R-3 Zn₂SiO₄(21-31)", "family": "metals on semiconductors and insulators", "design": {"substrate": "Zn2SiO4", "film": "PdAs2", "fit": 1}, "method": "One abrupt interface between two stoichiometric slabs in vacuum, at 0 K, with the film strained to the substrate. Indices are on the axes of each space group's standard setting. Each crystal was relaxed beforehand in r²SCAN+rVV10 in VASP. The learned potential PET-MAD ranked its faces and endings, and with D3 chose the arrangement, and but for magnetic metals and some other magnets set the film's thinning and inner displacements and each slab's far face, which DFT holds as they are. r²SCAN+rVV10 in our DFT code (PAW, 480 eV, dipole correction) relaxed up to 6 Å on each side of the interface, and the same atoms of each slab alone, for up to three pairs of endings. The values are those of the pair with the highest work of separation less the cost of its two cuts, which is the potential's less what the bare slabs gain in DFT. Band edges are those of the unstrained bulk crystals in HSE06, plus any spin–orbit shift from r²SCAN in VASP, lined up by the atoms' potentials in each slab's middle, and followed to the interface along any field there.", "check_against_measurements": {"summary": "The barriers were compared with published measurements on 249 pairs, whatever face was measured and with a pair's two barriers related by its measured gap, and were 0.45 eV off for electrons and 0.53 for holes (root mean square), with the largest misses on wide gaps. Their differences between two substrates under one metal beat predicting none, though for electrons only narrowly without the gaps of over 5 eV, but those between two metals on one substrate didn't: they were 0.44 eV off against 0.38, though 70% of those measured at 0.2 eV or more had the right sign. The works were compared with those of 62 pairs, mostly from liquid drops on ceramics or glass and then raised by 28% (the median by which the solid metals' calculated surface energies exceed their liquids' measured surface tensions), and were 0.76 J/m² too high on average, most of all on nitrides, SiC and diamond, and their differences were worse than predicting none (1.04 against 0.54 J/m²). The dipole is unchecked. Where two metals' barriers were calculated to differ by 0.65 eV or more, the measured difference was typically a third of that, so a ranking of metals is the calculation's, and may not hold in real contacts. The 25 electron barriers that were calculated at 0.6 eV or less, with 1.5 eV or more for holes, were 0.5 eV too low on average. About a fifth of the library was added after this comparison: most of its magnets, ordered alloys and semimetals, every crystal of over 24 atoms, and those with Pr, Nd or a noble gas. Eleven electron barriers with those metals, seven of them Cr's, were then 0.77 eV off, or 0.43 without Cr on BN, which was 2.2 eV too low. Three more were stopped unfinished.", "properties": {"electron barrier": {"bar": "missed, with an error in a change of substrate of 0.63 eV, against a bar of 0.40 and 1.31 for predicting no change", "least_change_taken_as_resolved": "0.65 eV"}, "hole barrier": {"bar": "missed, with an error in a change of substrate of 0.80 eV, against a bar of 0.40 and 1.71 for predicting no change", "least_change_taken_as_resolved": "0.8 eV"}}, "failed": {"a barrier's change between two metals on one substrate": "an error of 0.44 eV, against a bar of 0.40 and 0.38 for predicting no change", "work of separation": "an error in a change of 1.04 J/m², against a bar of 0.45 and 0.54 for predicting no change"}}, "known_limit": "Against measurements of liquid metals on crystals with a gap, this method's works of separation did worse than predicting no change. They are those of ideal, clean faces, and can be many times the measured ones, above all on diamond, SiC and nitrides.", "warnings": ["Only those faces of Zn₂SiO₄ that have small cells were tried, so it may have one of lower energy.", "Nothing tests how far the two crystals would react in time, or whether this interface could be grown. Other faces, endings or oxygen contents can give very different values."], "caution": "Some of these results are doubtful; see the notes after them.", "substrate": {"formula": "Zn2SiO4", "space_group": "R-3", "lattice_lengths_A": [13.916, 13.916, 9.281], "face": "(21-31)", "cells_in_the_ending": 1, "outer_planes_before_relaxing": "Zn₂, Zn₂O₄ at 0.5 Å, ZnO₃ at 0.9 Å, ZnO at 1.1 Å (the cut goes through a plane of Zn₃, and leaves it partly filled, with Zn₂)", "on_the_relaxed_bare_face": "each element's outermost atom lies at a depth of 0.0 Å for O, 0.3 Å for Zn and 1.0 Å for Si", "hse06_gap_eV": 4.85, "r2scan_rvv10_gap_without_spin_orbit_coupling_eV": 3.43, "spin_orbit_coupling_included": true, "bare_ionisation_energy_eV": 8.25, "bare_electron_affinity_eV": 3.4}, "film": {"formula": "PdAs2", "space_group": "Pa-3", "lattice_lengths_A": [6.01, 6.01, 6.01], "face": "(111)", "cells_in_the_ending": 1, "outer_planes_before_relaxing": "As, Pd₄ at 0.5 Å, As at 1.0 Å, As₃ at 1.9 Å", "on_the_relaxed_bare_face": "each element's outermost atom lies at a depth of 0.0 Å for As and 0.6 Å for Pd", "note": "The lattice lengths are the unstrained crystal's, and the bare levels the strained film's.", "bare_work_function_eV": 4.57}, "fit": "2 cells of PdAs₂(111) on 1 of Zn₂SiO₄(21-31), with [10-1] along [1-10-1], in 126.9 Å² and 306 atoms; the film is strained by +3.2% and −1.7% in the plane and −0.5% along its normal", "values": {"electron_barrier_eV": 1.74, "hole_barrier_eV": 3.11, "work_of_separation_J_per_m2": 1.1, "shortest_distance_across_A": 1.85, "interface_dipole_eV": -0.57}, "standard_errors": {}, "definitions": {"electron_barrier_eV": "The substrate's conduction edge less the Fermi level.", "hole_barrier_eV": "The Fermi level less the substrate's valence edge.", "work_of_separation_J_per_m2": "The energy to part the interface into two relaxed slabs, with the film still strained.", "shortest_distance_across_A": "The shortest distance between an atom of the substrate and one of the film.", "interface_dipole_eV": "How far joining raises the film's levels against the substrate's, from where a common vacuum level puts them."}, "search": ["the learned potential PET-MAD, with D3's dispersion, relaxed 48 placings of 3 pairs of endings, and has a work of separation of 1.22 J/m² for this one", "Zn₂SiO₄ ends, before relaxing and in one cell of its face, in Zn₂, Zn₂O₄ at 0.5 Å, ZnO₃ at 0.9 Å, ZnO at 1.1 Å (the cut goes through a plane of Zn₃, and leaves it partly filled, with Zn₂)", "PdAs₂ ends, before relaxing and in one cell of its face, in As, Pd₄ at 0.5 Å, As at 1.0 Å, As₃ at 1.9 Å"], "other_endings": ["in the same DFT with PdAs₂ ending in As₃, As at 0.8 Å, Pd₄ at 1.3 Å, As at 1.9 Å, which ranks 0.33 J/m² behind: electron barrier 1.54 eV, hole barrier 3.32 eV, dipole −0.03 eV and work of separation 0.84 J/m², with a bare work function of 4.91 eV for PdAs₂ and As–O nearest across (its joined cell's furthest atom, of As, moved 1.04 Å; less sure, for a rearranged bare slab)", "in the same DFT with PdAs₂ ending in As₃, As₃ at 0.8 Å, As at 1.6 Å, Pd₄ at 2.1 Å, which ranks 0.40 J/m² behind: electron barrier 1.52 eV, hole barrier 3.33 eV, dipole −0.06 eV and work of separation 0.70 J/m², with a bare work function of 4.87 eV for PdAs₂ and As–O nearest across (its joined cell's furthest atom, of As, moved 0.88 Å; less sure, for a rearranged bare slab)"], "bonding": "shortest distance across 1.85 Å (As–O, the film's atom first); contacts within 1.17 times their covalent radii and 0.7 Å of both atoms' shortest: As–O 0.8 per nm² at 1.85 Å, Pd–O 3.9 per nm² at 2.19–2.39 Å, As–Zn 2.4 per nm² at 2.39–2.81 Å, Pd–Zn 4.7 per nm² at 2.48–2.94 Å", "structure": {"cell_A": [[8.61, 0.0, 0.0], [0.698, 14.738, 0.0], [0.0, 0.0, 48.0]], "symbols": "Zn Zn O O O Zn O Zn O O O Zn O Zn Si Si O O O O Si Si O O O O Si Si Zn O Zn O O O Zn O Zn O O O Zn Zn Zn Zn O O O Zn O Zn O O O Zn O Zn Si Si O O O O Si Si O O O O Si Si Zn O Zn O O O Zn O Zn O O O Zn Zn Zn Zn O O O Zn O Zn O O O Zn O Zn Si Si O O O O Si Si O O O O Si Si Zn O Zn O O O Zn O Zn O O O Zn Zn Zn Zn O O O Zn O Zn O O O Zn O Zn Si Si O O O O Si Si O O O O Si Si Zn O Zn O O O Zn O Zn O O O Zn Zn Zn Zn O O O Zn O Zn O O O Zn O Zn Si Si O O O O Si Si O O O O Si Si Zn O Zn O O O Zn O Zn O O O Zn Zn As As As As As As As Pd Pd Pd Pd As As As As As As As As Pd Pd Pd Pd As As As As As As As As Pd Pd Pd Pd As As As As As As As As Pd Pd Pd Pd As As As As As As As As Pd Pd Pd Pd As As As As As As As As Pd Pd Pd Pd As As As As As As As As Pd Pd Pd Pd As As As As As As As As Pd Pd Pd Pd As", "substrate_atoms": 210, "positions_from_the_learned_potential_A": [[7.27, 10.04, 7.72], [0.17, 2.16, 7.49], [7.82, 0.3, 7.24], [1.21, 3.75, 7.44], [7.14, 8.38, 7.15], [6.03, 0.0, 7.67], [4.54, 7.96, 7.52], [2.92, 7.16, 7.85], [1.68, 13.05, 7.56], [5.34, 13.55, 7.7], [7.08, 3.22, 7.97], [7.74, 5.02, 8.17], [1.41, 8.21, 7.99], [2.54, 11.67, 8.36], [5.99, 7.81, 8.14], [0.97, 14.28, 8.28], [6.98, 11.64, 8.49], [1.17, 0.85, 8.65], [6.33, 6.25, 8.56], [3.18, 5.38, 8.58], [1.85, 4.43, 8.77], [5.53, 12.41, 8.8], [4.32, 11.29, 8.84], [1.19, 10.54, 9.23], [5.83, 1.23, 9.18], [0.62, 5.41, 9.26], [6.52, 2.67, 9.41], [1.4, 8.9, 9.42], [4.87, 5.45, 9.6], [6.03, 8.81, 9.52], [8.43, 11.81, 9.83], [8.85, 13.69, 9.68], [2.22, 3.35, 9.93], [5.39, 3.65, 10.06], [4.41, 9.73, 10.09], [2.85, 8.62, 10.16], [0.98, 1.91, 10.25], [8.89, 8.29, 10.44], [5.68, 13.02, 10.31], [7.79, 2.65, 10.45], [5.36, 0.14, 10.7], [8.83, 6.4, 10.85], [3.81, 2.96, 10.96], [7.22, 9.05, 11.05], [4.87, 6.45, 11.3], [7.71, 10.92, 11.4], [3.84, 1.08, 11.43], [3.16, 7.33, 11.57], [1.24, 0.62, 11.66], [9.06, 14.15, 11.6], [7.31, 5.6, 11.75], [1.81, 5.99, 11.89], [4.38, 10.48, 11.97], [5.05, 12.32, 12.01], [6.72, 0.33, 12.05], [7.66, 3.73, 12.07], [2.69, 0.44, 12.37], [6.09, 6.48, 12.39], [3.45, 3.97, 12.57], [6.65, 8.0, 12.6], [3.66, 13.58, 12.64], [9.2, 12.61, 12.83], [7.94, 11.57, 12.88], [2.07, 4.77, 12.92], [0.8, 3.73, 12.98], [6.35, 2.75, 13.17], [3.35, 8.34, 13.21], [6.56, 12.37, 13.24], [3.91, 9.85, 13.42], [6.62, 1.16, 13.44], [2.35, 12.62, 13.74], [2.55, 1.25, 13.78], [4.95, 4.0, 13.8], [5.65, 5.82, 13.82], [8.21, 10.37, 13.95], [2.72, 10.75, 14.1], [0.92, 2.22, 14.22], [8.05, 0.97, 14.22], [6.87, 9.0, 14.26], [5.45, 0.52, 14.37], [2.29, 5.44, 14.4], [5.16, 9.88, 14.47], [2.77, 7.29, 14.74], [6.18, 13.38, 14.84], [1.18, 10.06, 15.05], [3.9, 1.41, 15.16], [2.21, 13.56, 15.43], [4.38, 3.26, 15.5], [1.22, 8.18, 15.53], [9.1, 14.44, 15.64], [7.23, 7.73, 15.68], [5.75, 6.48, 15.68], [4.64, 12.69, 15.8], [7.77, 13.06, 15.94], [1.02, 2.88, 16.07], [1.72, 4.71, 16.1], [4.12, 7.45, 16.12], [5.02, 10.82, 16.16], [8.66, 7.54, 16.46], [3.45, 13.59, 16.48], [0.81, 11.07, 16.66], [3.32, 0.36, 16.68], [0.32, 5.95, 16.73], [5.87, 4.97, 16.92], [4.6, 3.93, 16.97], [8.04, 11.87, 17.01], [6.77, 10.83, 17.07], [3.71, 9.85, 17.25], [8.63, 0.7, 17.3], [3.22, 4.73, 17.32], [0.58, 2.22, 17.51], [3.98, 8.26, 17.53], [7.63, 4.98, 17.82], [8.52, 8.35, 17.87], [2.31, 11.1, 17.89], [3.01, 12.93, 17.91], [4.88, 2.74, 18.04], [8.0, 3.12, 18.19], [6.89, 9.32, 18.3], [5.41, 8.07, 18.31], [3.54, 1.36, 18.35], [2.81, 7.62, 18.46], [8.26, 12.55, 18.49], [1.82, 2.24, 18.56], [8.74, 14.39, 18.83], [2.85, 5.74, 18.93], [6.46, 2.43, 19.14], [1.26, 8.51, 19.25], [7.48, 5.93, 19.52], [1.74, 10.36, 19.59], [6.5, 0.54, 19.62], [5.77, 6.8, 19.73], [3.9, 0.1, 19.77], [3.11, 13.59, 19.77], [1.31, 5.05, 19.89], [4.43, 5.43, 20.03], [6.99, 9.98, 20.16], [7.69, 11.81, 20.18], [1.49, 14.56, 20.21], [1.68, 3.19, 20.25], [6.02, 14.64, 20.55], [8.73, 5.95, 20.57], [6.08, 3.44, 20.75], [0.68, 7.46, 20.77], [6.29, 13.05, 20.82], [3.23, 12.07, 21.01], [1.97, 11.04, 21.06], [4.7, 4.23, 21.1], [3.44, 3.2, 21.16], [0.38, 2.22, 21.34], [5.99, 7.81, 21.39], [0.59, 11.83, 21.41], [6.55, 9.32, 21.59], [0.65, 0.63, 21.62], [4.98, 12.1, 21.93], [5.19, 0.72, 21.95], [7.6, 3.47, 21.94], [8.29, 5.3, 22.01], [2.25, 9.84, 22.13], [5.35, 10.22, 22.27], [3.56, 1.68, 22.41], [2.07, 0.46, 22.42], [0.92, 8.47, 22.42], [8.07, 0.03, 22.54], [4.9, 4.9, 22.59], [7.8, 9.33, 22.63], [5.33, 6.76, 22.88], [8.78, 12.89, 22.97], [3.83, 9.55, 23.25], [6.52, 0.9, 23.34], [4.81, 13.08, 23.61], [6.96, 2.77, 23.64], [3.85, 7.67, 23.78], [3.11, 13.95, 23.88], [1.28, 7.25, 23.91], [8.34, 6.09, 23.8], [7.24, 12.16, 23.84], [1.74, 12.59, 24.07], [3.76, 2.23, 24.33], [4.38, 4.09, 24.27], [6.68, 6.93, 24.25], [7.62, 10.33, 24.28], [2.71, 6.97, 24.69], [6.09, 13.03, 24.62], [3.37, 10.59, 24.82], [6.7, 14.53, 24.83], [2.95, 5.35, 24.83], [8.46, 4.52, 25.01], [7.22, 3.45, 25.09], [2.0, 11.41, 25.16], [0.76, 10.33, 25.19], [6.21, 9.4, 25.24], [2.36, 0.25, 25.55], [5.86, 4.22, 25.55], [3.24, 1.61, 25.78], [6.55, 7.84, 25.6], [1.59, 4.3, 25.66], [2.54, 7.58, 26.19], [4.91, 10.66, 26.0], [5.72, 12.39, 26.06], [7.6, 2.22, 26.09], [2.29, 2.77, 26.43], [1.04, 8.73, 26.19], [8.02, 7.76, 26.29], [6.13, 0.35, 26.65], [5.46, 7.2, 26.61], [2.15, 12.15, 26.6], [4.44, 1.3, 26.85], [1.92, 14.09, 26.92], [5.67, 5.42, 27.07], [0.7, 5.1, 40.76], [1.58, 14.58, 40.83], [4.72, 2.13, 40.85], [6.98, 5.41, 39.9], [2.44, 1.61, 39.92], [6.24, 14.67, 39.92], [3.64, 4.72, 39.46], [8.11, 7.2, 38.48], [3.91, 7.18, 38.78], [5.69, 3.45, 38.76], [1.45, 3.63, 38.74], [7.91, 2.3, 38.22], [4.56, 1.75, 37.33], [0.65, 5.41, 37.27], [5.92, 7.07, 37.32], [2.58, 2.9, 36.55], [2.69, 6.54, 36.61], [5.85, 4.77, 36.57], [7.88, 2.27, 35.74], [3.72, 4.74, 35.22], [8.03, 4.74, 35.23], [1.4, 1.06, 35.22], [5.7, 1.05, 35.22], [8.17, 7.21, 34.71], [4.82, 6.63, 33.93], [4.8, 2.96, 33.88], [1.56, 4.64, 33.91], [6.84, 0.41, 33.08], [6.82, 4.08, 33.11], [1.48, 2.38, 33.09], [8.13, 7.19, 32.28], [7.95, 2.29, 31.78], [3.63, 2.28, 31.78], [1.67, 5.98, 31.76], [5.95, 5.97, 31.72], [3.79, 4.77, 31.16], [0.43, 4.19, 30.4], [0.44, 0.49, 30.48], [5.77, 2.07, 30.53], [7.1, 5.39, 29.51], [2.47, 1.57, 29.69], [6.37, 14.57, 29.61], [3.65, 4.77, 28.72], [8.29, 7.24, 28.39], [3.78, 7.34, 28.29], [5.84, 3.45, 28.55], [1.51, 3.43, 28.37], [7.94, 2.26, 27.93], [5.35, 12.47, 40.76], [5.54, 7.21, 40.83], [0.76, 9.5, 40.85], [3.02, 12.78, 39.9], [7.09, 8.98, 39.92], [1.59, 7.31, 39.92], [8.29, 12.09, 39.46], [4.16, 14.57, 38.48], [8.56, 14.54, 38.78], [1.74, 10.81, 38.76], [6.11, 11.0, 38.74], [3.95, 9.67, 38.22], [0.6, 9.12, 37.33], [5.3, 12.78, 37.27], [1.97, 14.44, 37.32], [7.23, 10.27, 36.55], [7.35, 13.9, 36.61], [1.89, 12.14, 36.57], [3.93, 9.64, 35.74], [8.38, 12.11, 35.22], [4.07, 12.11, 35.23], [6.05, 8.43, 35.22], [1.75, 8.42, 35.22], [4.22, 14.58, 34.71], [0.86, 14.0, 33.93], [0.85, 10.32, 33.88], [6.22, 12.01, 33.91], [2.88, 7.76, 33.07], [2.88, 11.42, 33.13], [6.13, 9.74, 33.08], [4.19, 14.55, 32.31], [3.96, 9.66, 31.77], [8.26, 9.67, 31.76], [6.33, 13.34, 31.8], [2.02, 13.34, 31.81], [8.44, 12.14, 31.18], [5.07, 11.56, 30.5], [5.05, 7.89, 30.33], [1.79, 9.62, 30.43], [3.17, 12.81, 29.63], [7.15, 9.0, 29.6], [1.72, 7.31, 29.63], [8.39, 12.13, 28.74], [4.22, 14.58, 28.4], [8.53, 14.58, 28.39], [1.95, 10.96, 28.43], [6.23, 10.94, 28.43], [4.04, 9.78, 28.04]], "relaxed_positions_A": [[7.27, 10.04, 7.72], [0.17, 2.16, 7.49], [7.82, 0.3, 7.24], [1.21, 3.75, 7.44], [7.14, 8.38, 7.15], [6.03, 0.0, 7.67], [4.54, 7.96, 7.52], [2.92, 7.16, 7.85], [1.68, 13.05, 7.56], [5.34, 13.55, 7.7], [7.08, 3.22, 7.97], [7.74, 5.02, 8.17], [1.41, 8.21, 7.99], [2.54, 11.67, 8.36], [5.99, 7.81, 8.14], [0.97, 14.28, 8.28], [6.98, 11.64, 8.49], [1.17, 0.85, 8.65], [6.33, 6.25, 8.56], [3.18, 5.38, 8.58], [1.85, 4.43, 8.77], [5.53, 12.41, 8.8], [4.32, 11.29, 8.84], [1.19, 10.54, 9.23], [5.83, 1.23, 9.18], [0.62, 5.41, 9.26], [6.52, 2.67, 9.41], [1.4, 8.9, 9.42], [4.87, 5.45, 9.6], [6.03, 8.81, 9.52], [8.43, 11.81, 9.83], [8.85, 13.69, 9.68], [2.22, 3.35, 9.93], [5.39, 3.65, 10.06], [4.41, 9.73, 10.09], [2.85, 8.62, 10.16], [0.98, 1.91, 10.25], [8.89, 8.29, 10.44], [5.68, 13.02, 10.31], [7.79, 2.65, 10.45], [5.36, 0.14, 10.7], [8.83, 6.4, 10.85], [3.81, 2.96, 10.96], [7.22, 9.05, 11.05], [4.87, 6.45, 11.3], [7.71, 10.92, 11.4], [3.84, 1.08, 11.43], [3.16, 7.33, 11.57], [1.24, 0.62, 11.66], [9.06, 14.15, 11.6], [7.31, 5.6, 11.75], [1.81, 5.99, 11.89], [4.38, 10.48, 11.97], [5.05, 12.32, 12.01], [6.72, 0.33, 12.05], [7.66, 3.73, 12.07], [2.69, 0.44, 12.37], [6.09, 6.48, 12.39], [3.45, 3.97, 12.57], [6.65, 8.0, 12.6], [3.66, 13.58, 12.64], [9.2, 12.61, 12.83], [7.94, 11.57, 12.88], [2.07, 4.77, 12.92], [0.8, 3.73, 12.98], [6.35, 2.75, 13.17], [3.35, 8.34, 13.21], [6.56, 12.37, 13.24], [3.91, 9.85, 13.42], [6.62, 1.16, 13.44], [2.35, 12.62, 13.74], [2.55, 1.25, 13.78], [4.95, 4.0, 13.8], [5.65, 5.82, 13.82], [8.21, 10.37, 13.95], [2.72, 10.75, 14.1], [0.92, 2.22, 14.22], [8.05, 0.97, 14.22], [6.87, 9.0, 14.26], [5.45, 0.52, 14.37], [2.29, 5.44, 14.4], [5.16, 9.88, 14.47], [2.77, 7.29, 14.74], [6.18, 13.38, 14.84], [1.18, 10.06, 15.05], [3.9, 1.41, 15.16], [2.21, 13.56, 15.43], [4.38, 3.26, 15.5], [1.22, 8.18, 15.53], [9.1, 14.44, 15.64], [7.23, 7.73, 15.68], [5.75, 6.48, 15.68], [4.64, 12.69, 15.8], [7.77, 13.06, 15.94], [1.02, 2.88, 16.07], [1.72, 4.71, 16.1], [4.12, 7.45, 16.12], [5.02, 10.82, 16.16], [8.66, 7.54, 16.46], [3.45, 13.59, 16.48], [0.81, 11.07, 16.66], [3.32, 0.36, 16.68], [0.32, 5.95, 16.73], [5.87, 4.97, 16.92], [4.6, 3.93, 16.97], [8.04, 11.87, 17.01], [6.77, 10.83, 17.07], [3.71, 9.85, 17.25], [8.63, 0.7, 17.3], [3.22, 4.73, 17.32], [0.58, 2.22, 17.51], [3.98, 8.26, 17.53], [7.63, 4.98, 17.82], [8.52, 8.35, 17.87], [2.31, 11.1, 17.89], [3.01, 12.93, 17.91], [4.88, 2.74, 18.04], [8.0, 3.12, 18.19], [6.89, 9.32, 18.3], [5.41, 8.07, 18.31], [3.54, 1.36, 18.35], [2.81, 7.62, 18.46], [8.26, 12.55, 18.49], [1.82, 2.24, 18.56], [8.74, 14.39, 18.83], [2.85, 5.74, 18.93], [6.46, 2.43, 19.14], [1.26, 8.51, 19.25], [7.48, 5.93, 19.52], [1.74, 10.36, 19.59], [6.5, 0.54, 19.62], [5.77, 6.8, 19.73], [3.9, 0.1, 19.77], [3.11, 13.59, 19.77], [1.31, 5.05, 19.89], [4.43, 5.43, 20.03], [6.99, 9.98, 20.16], [7.69, 11.81, 20.18], [1.49, 14.56, 20.21], [1.68, 3.19, 20.25], [6.02, 14.64, 20.55], [8.73, 5.95, 20.57], [6.08, 3.44, 20.75], [0.68, 7.46, 20.77], [6.29, 13.05, 20.82], [3.23, 12.07, 21.01], [1.97, 11.04, 21.06], [4.7, 4.23, 21.1], [3.44, 3.2, 21.16], [0.38, 2.22, 21.34], [5.99, 7.81, 21.39], [0.59, 11.83, 21.41], [6.55, 9.32, 21.59], [0.66, 0.63, 21.62], [4.98, 12.1, 21.93], [5.19, 0.73, 21.95], [7.6, 3.47, 21.95], [8.3, 5.3, 22.01], [2.26, 9.84, 22.12], [5.36, 10.22, 22.26], [3.57, 1.68, 22.41], [2.07, 0.46, 22.41], [0.93, 8.48, 22.43], [8.07, 0.03, 22.53], [4.92, 4.9, 22.59], [7.81, 9.33, 22.63], [5.35, 6.76, 22.9], [8.79, 12.89, 22.97], [3.84, 9.54, 23.26], [6.53, 0.91, 23.34], [4.81, 13.11, 23.59], [6.95, 2.78, 23.66], [3.87, 7.67, 23.78], [3.12, 13.97, 23.89], [1.3, 7.26, 23.91], [8.36, 6.11, 23.81], [7.23, 12.17, 23.82], [1.75, 12.61, 24.08], [3.75, 2.25, 24.34], [4.42, 4.09, 24.28], [6.7, 6.95, 24.26], [7.63, 10.35, 24.28], [2.73, 6.98, 24.7], [6.09, 13.04, 24.61], [3.4, 10.62, 24.8], [6.71, 14.55, 24.82], [2.98, 5.35, 24.82], [8.48, 4.53, 24.99], [7.24, 3.46, 25.1], [2.03, 11.42, 25.15], [0.79, 10.34, 25.16], [6.22, 9.41, 25.22], [2.34, 0.26, 25.56], [5.89, 4.24, 25.58], [3.23, 1.62, 25.79], [6.58, 7.87, 25.61], [1.62, 4.29, 25.6], [2.56, 7.58, 26.2], [4.93, 10.68, 26.01], [5.72, 12.42, 26.05], [7.65, 2.24, 26.09], [2.26, 2.77, 26.44], [1.08, 8.75, 26.18], [8.06, 7.8, 26.29], [6.12, 0.34, 26.66], [5.48, 7.23, 26.61], [2.18, 12.14, 26.61], [4.44, 1.31, 26.84], [1.89, 14.06, 26.9], [5.71, 5.45, 27.11], [0.65, 5.06, 40.75], [1.53, 14.54, 40.82], [4.67, 2.09, 40.84], [6.93, 5.37, 39.89], [2.39, 1.57, 39.91], [6.19, 14.63, 39.91], [3.59, 4.68, 39.45], [8.06, 7.16, 38.47], [3.86, 7.14, 38.77], [5.64, 3.41, 38.75], [1.41, 3.59, 38.73], [7.86, 2.26, 38.21], [4.51, 1.71, 37.32], [0.6, 5.37, 37.26], [5.88, 7.03, 37.31], [2.53, 2.86, 36.54], [2.64, 6.49, 36.6], [5.8, 4.73, 36.56], [7.83, 2.23, 35.73], [3.68, 4.7, 35.21], [7.98, 4.7, 35.22], [1.35, 1.02, 35.22], [5.65, 1.01, 35.22], [8.13, 7.17, 34.7], [4.77, 6.59, 33.92], [4.75, 2.91, 33.87], [1.52, 4.6, 33.9], [6.79, 0.37, 33.08], [6.78, 4.04, 33.11], [1.44, 2.35, 33.1], [8.09, 7.14, 32.27], [7.92, 2.25, 31.79], [3.58, 2.25, 31.79], [1.63, 5.95, 31.75], [5.9, 5.93, 31.73], [3.74, 4.74, 31.15], [0.41, 4.13, 30.43], [0.42, 0.45, 30.48], [5.73, 2.05, 30.54], [7.06, 5.32, 29.57], [2.44, 1.52, 29.69], [6.36, 14.53, 29.63], [3.62, 4.74, 28.7], [8.16, 7.1, 28.39], [3.78, 7.33, 28.29], [5.82, 3.42, 28.53], [1.48, 3.39, 28.38], [7.92, 2.2, 27.92], [5.3, 12.43, 40.75], [5.49, 7.17, 40.82], [0.71, 9.46, 40.84], [2.97, 12.74, 39.89], [7.04, 8.94, 39.91], [1.54, 7.27, 39.91], [8.24, 12.05, 39.45], [4.11, 14.53, 38.47], [8.51, 14.5, 38.77], [1.69, 10.77, 38.75], [6.06, 10.96, 38.73], [3.9, 9.63, 38.21], [0.56, 9.08, 37.32], [5.25, 12.74, 37.26], [1.92, 14.4, 37.31], [7.19, 10.23, 36.54], [7.3, 13.86, 36.6], [1.84, 12.1, 36.56], [3.88, 9.6, 35.73], [8.33, 12.07, 35.21], [4.03, 12.07, 35.22], [6.0, 8.38, 35.22], [1.7, 8.38, 35.22], [4.17, 14.53, 34.7], [0.82, 13.96, 33.92], [0.8, 10.28, 33.87], [6.17, 11.97, 33.9], [2.83, 7.73, 33.07], [2.82, 11.38, 33.14], [6.08, 9.7, 33.09], [4.16, 14.52, 32.29], [3.9, 9.62, 31.78], [8.21, 9.62, 31.74], [6.29, 13.29, 31.79], [2.0, 13.31, 31.81], [8.42, 12.09, 31.16], [4.98, 11.53, 30.52], [5.02, 7.88, 30.37], [1.76, 9.55, 30.39], [3.13, 12.8, 29.61], [7.1, 8.95, 29.6], [1.68, 7.22, 29.59], [8.39, 12.09, 28.71], [4.23, 14.54, 28.38], [8.51, 14.54, 28.41], [1.93, 10.91, 28.41], [6.19, 10.9, 28.51], [4.05, 9.77, 28.03]], "largest_force_eV_per_A": 0.03}, "notes_on_the_results": {"warnings": ["Zn₂SiO₄'s bare levels, and so the dipole, are those of its partly filled plane, and may be far from a real surface's. So may the line-up, where the crystals hardly bond.", "Alone, the slab of Zn₂SiO₄ has rearranged, moving an atom of Zn by 1.2 Å. Its bare levels are that slab's, and the work is measured against it."]}, "run_times": ["structure search with the learned potential PET-MAD and D3 (306 atoms): 1,155 s on 16 vCPUs (AMD EPYC).", "r²SCAN+rVV10 potentials and edges of a bulk crystal in our DFT code (42 atoms): 16 s on 16 vCPUs (Intel Xeon).", "HSE06 band edges of a bulk crystal in our DFT code (42 atoms): 19 s on 60 vCPUs (AMD EPYC).", "r²SCAN+rVV10 relaxation of a slab in our DFT code, 7 runs (96 to 306 atoms): 152 to 1,700 s each on 16 vCPUs (AMD EPYC, Intel Xeon).", "r²SCAN+rVV10 single point of a slab in our DFT code, 3 runs (306 atoms): 343 to 554 s each on 60 vCPUs (AMD EPYC, Intel Xeon).", "r²SCAN+rVV10 single point of a slab in our DFT code, 4 runs (96 to 210 atoms): 79 to 197 s each on 16 vCPUs (AMD EPYC, Intel Xeon)."]}